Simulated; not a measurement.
{"film": "amorphous In–Ga–Zn oxide (In:Ga:Zn = 3:2:1)", "defect": "an added N₂ molecule", "series": "N₂ molecules in amorphous In–Ga–Zn oxide (In:Ga:Zn = 3:2:1), from site to site", "method": "Plane-wave PAW DFT in our DFT code, at the one k-point (¼, ¼, ¼) and at the film's own fixed lattice. r²SCAN found the structures, with the middle of a smooth cutoff at 330 eV in the searches and then at 540 eV. HSE06, DD-PBE0 and HISS are single points at those structures, at 510 eV. DD-PBE0 has 1/ε∞ = 0.267 of exact exchange, by the film's calculated ε∞, and HISS is a double range-separated hybrid. An even number of electrons was relaxed without spin, and then tested for a lower magnetic state in r²SCAN, but not in the hybrids. \"HSE06, relaxed\" is no single point, but has each structure converged again in HSE06. At each charge DFT relaxed starting structures about the site. Where a first round of those gave a form of the wanted sort, with an even number of electrons, a learned potential proposed more. The lowest form of that sort was taken, which needn't be the lowest in the cell. Where hops were searched, it then settled, step by step, into any lower minimum that it reaches with its charge kept, either over less than 0.2 eV or, if that minimum is no hop away, by a way no higher than its lowest hop. The film wasn't annealed about it. Only whole, neutral N₂ was searched. The first starts lay within about 3.5 Å of the chosen O, and were followed wherever they relaxed to. No dispersion correction was added, which would lower a molecule's energy in the film. Its turning and rattling are treated as harmonic vibrations, which is crude in a wide void. A hop moves the defect by over 1.5 Å, or changes which anions are bonded to each other. It keeps its charge all the way, and in r²SCAN has a barrier back of at least 0.15 eV. Ways on which the charge leaves for a band weren't aimed at, and don't count. A hop may only cross the void that it's in, and leaving that can take several times as much, so the lowest doesn't show how mobile it is. It starts beside its cell's widest void, so the barriers to leaving that are probably higher than those between narrower places. A hop's barrier is r²SCAN's highest saddle over the start, with no zero-point energy or correction for images. Where it has several, those within 0.1 eV of that one were tested too, and some lower ones, as where its prefactor is large. Its rate adds the waiting time over any of them that lengthens the wait by a quarter or more in some method. An untested one may still be the slowest. A rate is along that one way, and counts no time in any minimum but the start. A hop's end may fall further. A single hop may be undone, so these aren't the activation energies of diffusion. Climbing-image nudged elastic bands (NEBs) ran towards the likeliest neighbouring minima. A saddle was sought at each hump, and any that converged was relaxed down both sides, until saddles, or NEBs with no hump, joined the two ends, or a few rounds had run. The lowest hops found are given, with each sort of end in turn. Rates are from harmonic transition-state theory with quantum modes and no thermal expansion, times Skodje and Truhlar's tunnelling factor for a parabolic barrier. A prefactor is one saddle's rate divided by exp(−barrier/kT), so it includes the zero-point energy, which the barrier leaves out. Every method's rate has r²SCAN's prefactor, in which any other mode within 15 cm⁻¹ of zero counts as 15. The modes are the whole cell's, at the lower cutoff. Structures and charges are r²SCAN's. A way that was still unjoined after a few rounds of NEBs was dropped, unless those put it under every joined hop, in which case more were run. In, Ga and Zn count as bonded to O, F or N within 2.65, 2.35 and 2.5 Å, and to Cl within 0.35 more. Two anions are bonded within 2.1 Å, or 2.3 with Cl. A metal's count of O leaves out an added O₂. Its bond to O is broken or made if it passes that length by 0.15 Å on both sides.", "film's_making": "The film is modelled by 8 cubic, periodic and stoichiometric cells of 174 atoms, with no surface and no hydrogen of their own. A learned potential cooled each from a melt, at 10 K/ps from 1,900 to 700 K, at no pressure. r²SCAN relaxed the cells to zero pressure, though a cube keeps a shear stress of about 1 GPa, and aged them: it put a vacancy (neutral, and +2) or a proton at each O, or a hydride beside each metal atom, relaxed, undid that and relaxed again, and kept any form that was over 0.04 eV lower with no O–O or metal–metal bond. A wider search can still find lower ones. A sputtered or ALD film isn't made so, and its structure may differ.", "known_errors": "At 14 sites of seven such defects in two compositions, r²SCAN's search was repeated with about twice the starts and paths. Two, of F and Cl in an O's place, found lower starts and hadn't ended. Of the others' 14 lowest barriers, eight stayed within 0.05 eV, and six fell, by 3 to 23%, so a lower hop is often missed. Converged again in cells four times as large, in r²SCAN at the lower cutoff, 13 barriers moved by 0.06 eV (root mean square; 4% of their mean), and one of them by about 20%. Another, which moves 26 atoms, didn't converge there. At the same structures, 94 r²SCAN barriers, none of them O₂'s, differed in VASP by 0.05 eV (root mean square; 4% of their mean), and the oxide ion's by 9%. Against the RPA at the same structures, 131 barriers of F, Cl, N₂ and the oxide ion differed by 8% in r²SCAN, 4% in HSE06, 5% in DD-PBE0 and 14% in HISS (root mean squares, over their mean of 1.3 eV). These defects' prefactors weren't tested, and nor was the harmonic approximation.", "lab_check": "We know of no measured barrier or rate that is surely this defect's, so these values are unchecked.", "cell": {"atoms": "In36 Ga24 Zn12 O102", "side_Å": 13.07, "film's_density_g/cm³": 6.15}, "site": "cell 1, site 126, an O that was chosen beside its cell's widest void", "charges": [{"charge": "0", "start": {"it_is": "an N₂ molecule", "bonds": ["N–N at 1.096 Å"], "its_anions": [{"atom": "N", "its_metals_(and_how_many_O_each_has)": "none", "Bader_charge_e": -0.12}, {"atom": "N", "its_metals_(and_how_many_O_each_has)": "none", "Bader_charge_e": 0.0}]}, "search": "12 relaxations at neighbouring places, 12 NEBs and 9 saddles, some of which may be the same", "hops": [{"hop": "N₂ moves to another place", "its_move_Å": 2.21, "saddles_on_the_way": 2, "film's_change": {"furthest_move": "N by 2.60 Å", "move_over_0.5_Å": "2 N, 8 O, 1 Zn, 2 In and 1 Ga", "bonds_broken": "4 In–O and 2 Zn–O", "bonds_made": "5 In–O and 2 Zn–O"}, "saddle": {"its_unstable_mode_moves_most": "Zn", "bonds": ["N–N at 1.097 Å"], "its_anions": [{"atom": "N", "its_metals_(and_how_many_O_each_has)": "none", "Bader_charge_e": -0.02}, {"atom": "N", "its_metals_(and_how_many_O_each_has)": "In at 2.52 Å (5 O)", "Bader_charge_e": -0.12}], "moving_O's_metals": "Zn at 1.90 Å (4 O), In at 2.08 Å (4 O), In at 2.20 Å (6 O)", "atoms_within_3.5_Å_of_the_moving_O_xyz": "O 0.00 0.00 0.00; Zn 0.95 1.55 0.55; In -0.67 -0.56 -1.89; In -1.82 -0.44 1.15; N 2.44 -0.57 0.74; O -2.38 -0.96 -0.85; O -0.39 -0.41 2.80; In 0.89 -1.88 2.24; O -1.04 -2.65 1.37; N 3.22 -0.25 0.05; O 2.50 2.17 -0.33; O -2.23 1.65 1.85; O 0.06 3.24 0.85; O -0.51 1.10 -3.16", "imaginary_wavenumber_cm⁻¹": 51}, "end": {"it_is": "an N₂ molecule", "bonds": ["N–N at 1.095 Å"], "its_anions": [{"atom": "N", "its_metals_(and_how_many_O_each_has)": "In at 2.62 Å (5 O)", "Bader_charge_e": -0.03}, {"atom": "N", "its_metals_(and_how_many_O_each_has)": "In at 2.48 Å (5 O)", "Bader_charge_e": -0.06}]}, "end_over_the_start_eV": {"r²SCAN": 1.04, "HSE06": 1.1, "DD-PBE0": 1.1, "HISS": 1.13, "HSE06, relaxed": 1.12}, "barrier_eV": {"r²SCAN": 1.56, "HSE06": 1.65, "DD-PBE0": 1.66, "HISS": 1.77, "HSE06, relaxed": 1.66}, "barrier's_range_across_methods": {"eV": 0.21, "percent_of_their_mean": 13}, "zero-point_change_eV": 0.02, "rates": {"100 °C": {"prefactor_THz": 0.22, "log10_of_the_rate_per_second": {"r²SCAN": -9.8, "HSE06": -10.9, "DD-PBE0": -11.1, "HISS": -12.6, "HSE06, relaxed": -11.0}, "range_in_decades": 2.8}, "250 °C": {"prefactor_THz": 0.24, "log10_of_the_rate_per_second": {"r²SCAN": -3.7, "HSE06": -4.5, "DD-PBE0": -4.6, "HISS": -5.7, "HSE06, relaxed": -4.6}, "range_in_decades": 2.0}, "400 °C": {"prefactor_THz": 0.24, "log10_of_the_rate_per_second": {"r²SCAN": -0.3, "HSE06": -1.0, "DD-PBE0": -1.0, "HISS": -1.9, "HSE06, relaxed": -1.0}, "range_in_decades": 1.6}}, "notes": ["Much of the cell rearranges on the way, so its barrier and prefactor may depend strongly on the cell's size."]}], "barriers_of_the_other_hops_that_were_found,_in_r²SCAN_at_the_lower_cutoff_eV": [2.26, 2.32]}], "note_on_the_runs": "A run of rough relaxations has up to four, with the time of all and the steps of the longest.", "run_times": ["rough r²SCAN relaxations of a search, in our DFT code, 3 runs (176 atoms): 889 to 2,258 s each on 4 vCPUs (AMD EPYC, Intel Xeon).", "rough r²SCAN bands, with their saddles and descents, in our DFT code, 12 runs (176 atoms): 237 to 3,195 s each on 4 vCPUs (AMD EPYC, AMD EPYC 9755, Intel Xeon).", "r²SCAN saddle search and single point, in our DFT code (176 atoms): 382 s on 8 vCPUs (Intel Xeon 6975P-C).", "single points in HSE06, DD-PBE0, HISS, with the search for lower states, in our DFT code, 2 runs (176 atoms): 44 to 47 s each on one H100.", "HSE06 saddle search and single point, in our DFT code (176 atoms): 51 s on one H100.", "r²SCAN relaxation and single point, in our DFT code (176 atoms): 201 s on 8 vCPUs (AMD EPYC).", "HSE06 relaxation and single point, in our DFT code (176 atoms): 34 s on one H100.", "the whole cell's rough r²SCAN force constants, by finite differences, in our DFT code, 2 runs (176 atoms): 207 to 255 s each on one H100."]}